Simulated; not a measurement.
{"formula": "Y4PtIn12", "space_group": "Im-3m", "property": "Bader charges", "method": {"name": "r²SCAN, with Bader's analysis of the density", "program": "our DFT code", "known_error": "In our tests on over 100 crystals, our DFT code's and VASP's mean charges of an element differed by 0.01 e in the median, and by about 0.3 e at most, in perchlorates, where our DFT code's match a calculation with all the electrons."}, "notes": ["Sites are numbered by element in the order of the structure's list, and are given only where an element's atoms differ by 0.05 e or more.", "A Bader charge is not an oxidation state: in a salt it's usually smaller, and in an alloy it also counts how the atoms share the space.", "Our own script averages the atoms' charges, and gives any maximum of the density on a bond between two like atoms of a non-metal or metalloid to those atoms.", "Electrons between the atoms, as in an electride, count as an atom's unless the density has a maximum there.", "The values leave out spin–orbit coupling."], "structure": {"cell": {"a": 9.357}, "sites": [["Y", "8c", 0.25, 0.25, 0.25], ["Pt", "2a", 0, 0, 0], ["In", "12d", 0.25, 0, 0.5], ["In", "12e", 0.2856, 0, 0]], "relaxed_in": "r²SCAN", "starting_structure": "a guess, made by putting other elements into another crystal's structure, and relaxing or resizing it with learned potentials"}, "values": {"mean_charges_e": {"Y": 1.51, "Pt": -1.26, "In": -0.4}, "charges_of_unlike_sites_e": {"In1": -0.49, "In2": -0.31}, "mean_basin_volumes_Å3": {"Y": 18.0, "Pt": 25.3, "In": 26.0}}, "ground_state": {"method": "r²SCAN", "program": "our DFT code", "energy_above_hull_meV_per_atom": 50, "magnetic_order": "none"}, "run_times": {"this_property": ["Our DFT code, r²SCAN single point with Bader charges (17 atoms, 6×6×6 k-mesh): 49 s on 4 vCPUs (Intel Xeon)."]}}